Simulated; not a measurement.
{"property": "nucleation of a metal on a surface: a small cluster, flat against heaped", "metal": "Rh", "atoms": 4, "substrate": "Cu(100)", "series": ["Rh clusters on Cu(100), by the number of atoms", "Clusters of 4 atoms on Cu(100), by the metal", "Clusters of 4 Rh atoms, by the substrate"], "slab": "The slab was cut from the bulk crystal, and its lowest 32 atoms are held. Its cell has 80 atoms.", "method": "Plane-wave PAW DFT, with a dipole correction, a 3×3 k-mesh and 0.15 eV of Gaussian smearing, from which the energies are extrapolated to none. r²SCAN+rVV10 (cutoff 450 eV) chose the structures. RPBE (420 eV) and PBEsol (420 eV) relaxed those again wherever they give a value, with no wider search. Each of these has its own lattice constant. In the DFT code each final energy had a search for lower electronic states with collinear spins, which doesn't try every magnetic order. There is no spin–orbit, zero-point or thermal term, and no vibrations were calculated. The free atom is in each method's lowest state, which needn't be the real atom's.", "search": "The learned potentials PET-MAD-S v1.6.0 and PET-OMat-S v1.0.0 (with D3) relaxed 200 random, grown and altered starts, and any that split or came within 4.3 Å of its periodic image was dropped. r²SCAN+rVV10 at 450 eV on a 2×2 k-mesh shifted off Γ began to relax 7 of their low structures, and went on with 2, of which 2 had the full settings. A potential also chose some of the relaxations' steps, but every structure here ends on DFT's own forces (at most 0.06 eV/Å, or 0.08 in the other relaxed methods).", "definitions": "A cluster is heaped if an atom sits on top of others, or stands over 1.2 Å above one and clearly further from the slab, so an upright one counts. Any other is called flat, and can be tilted, puckered or even three-dimensional. Either may be a saddle. One under which a bond of the slab has parted counts apart, as reacted. Reactions, alloying and defects weren't searched for. But for their difference, the energies are of the lower of flat and heaped, and a positive binding is a gain.", "known_errors": "This method missed our own marks against measurements. In r²SCAN+rVV10, dimers' binding on metals had a median error of 47% (0.09 eV; always guessing the measured median gives 34%), too strong in 6 of 14, with the right sign in 10 of 11 changes over 0.1 eV. Lone atoms' binding, nearly all on metals, had a median error of 26% (0.53 eV; always guessing the measured median gives 15%), too strong in 21 of 26, with the right sign in 48 of 62 changes over 0.1 eV. Whether the flat cluster of six is the lower gave the observed wetting in 50 of 59 pairs, and wrongly said 'wets' in 9 and 'does not wet' in 0, while guessing that metals alone are wetted gets 50. No nitride, silica or passivated face was among these. A search of twice the effort from another seed, on 25 random pairs of this sort, ended over 0.1 eV lower for 8 of 129 structures and as much higher for 1 (by at most 1.2 eV, or 11% of that one's binding against free atoms). It found 6 forms that the first hadn't, and missed 3. With a denser mesh (and a metal one layer thicker) or a wider sheet, the binding per atom of 12 clusters of four against free atoms moved by at most 0.09 eV (2%). Heaped less flat moved by at most 0.11 eV (10% of its mean size), but for one case whose new search missed the lowest heap, by 2.0 eV.", "doubts": ["Some of these results are doubtful; see the notes after them."], "energies_eV": {"heaped less flat, for the whole cluster (positive if flat is lower)": {"r²SCAN+rVV10": 2.22, "RPBE": 1.62, "PBEsol": 2.08}, "binding per atom, against lone adatoms": {"r²SCAN+rVV10": 0.69, "RPBE": 0.54, "PBEsol": 0.67}, "binding of the last atom, against a lone adatom": {"r²SCAN+rVV10": 1.19, "RPBE": 0.9, "PBEsol": 1.14}, "energy per atom over the bulk metal": {"r²SCAN+rVV10": 1.0, "RPBE": 0.9, "PBEsol": 1.14}, "binding per atom, against free atoms": {"r²SCAN+rVV10": 4.79, "RPBE": 4.09, "PBEsol": 5.54}, "binding against two clusters, of 2 and 2 atoms": {"r²SCAN+rVV10": 1.37, "RPBE": 1.1, "PBEsol": 1.35}}, "agreement_on_the_sign": {"heaped less flat, for the whole cluster (positive if flat is lower)": "all 3 methods agree", "binding per atom, against lone adatoms": "all 3 methods agree"}, "structures_in_r²SCAN+rVV10": {"surface_cell_ang": [[10.07, 0.0], [0.0, 10.07]], "flat": {"shape": "planar", "raised_atoms": 0, "distances_between_neighbours_ang": [2.48, 2.48, 2.48, 2.48], "each_atom's_nearest_in_the_slab_ang": ["Cu 2.51, Cu 2.53, Cu 2.53, Cu 2.57", "Cu 2.51, Cu 2.53, Cu 2.53, Cu 2.57", "Cu 2.51, Cu 2.53, Cu 2.53, Cu 2.57", "Cu 2.51, Cu 2.53, Cu 2.53, Cu 2.57"], "heights_over_the_clean_slab's_highest_atom_but_H_ang": [1.78, 1.78, 1.78, 1.78], "largest_move_of_a_slab_atom_but_H_ang": 0.1, "bader_charge_e": -0.62, "atoms'_Hirshfeld_moments_muB": [1.0, 1.0, 1.0, 1.0], "moment_of_the_cell_muB": 4.4, "work_function_eV": 4.55, "binding_within_the_cluster_lifted_off_and_frozen_eV": 8.6, "binding_of_that_frozen_cluster_to_the_slab_eV": 10.55, "distance_to_its_periodic_image_ang": 7.6, "atoms_from_its_middle_ang": ["Rh 1.24 1.24 0.00", "Rh 1.24 -1.24 0.00", "Rh -1.24 -1.24 0.00", "Rh -1.24 1.24 0.00"], "nearest_slab_atoms_ang": ["Cu 2.53 2.53 -1.73", "Cu -2.53 2.53 -1.73", "Cu 2.53 -2.53 -1.73", "Cu -2.54 -2.54 -1.72", "Cu 0.00 -2.59 -1.74", "Cu 0.00 2.59 -1.74", "Cu -2.59 0.00 -1.74", "Cu 2.59 0.00 -1.75", "Cu 0.00 0.00 -1.88"]}, "heaped": {"shape": "planar", "raised_atoms": 1, "distances_between_neighbours_ang": [2.37, 2.37, 2.43, 2.66], "each_atom's_nearest_in_the_slab_ang": ["Cu 2.48, Cu 2.48, Cu 2.49, Cu 2.49", "Cu 2.47, Cu 2.47, Cu 2.49, Cu 2.49", "Cu 2.42, Cu 2.42, Cu 2.48, Cu 2.48", "Cu 3.80"], "heights_over_the_clean_slab's_highest_atom_but_H_ang": [1.67, 1.7, 1.64, 3.62], "largest_move_of_a_slab_atom_but_H_ang": 0.15, "bader_charge_e": -0.64, "atoms'_Hirshfeld_moments_muB": [0.6, 0.4, 0.6, 1.4], "moment_of_the_cell_muB": 3.3, "work_function_eV": 4.36, "binding_within_the_cluster_lifted_off_and_frozen_eV": 7.53, "binding_of_that_frozen_cluster_to_the_slab_eV": 9.4, "distance_to_its_periodic_image_ang": 5.0, "atoms_from_its_middle_ang": ["Rh 0.40 0.00 -0.49", "Rh 2.83 0.00 -0.46", "Rh -2.27 0.00 -0.52", "Rh -0.96 0.00 1.46"], "nearest_slab_atoms_ang": ["Cu -3.51 1.34 -2.11", "Cu -3.51 -1.34 -2.11", "Cu 4.11 1.30 -2.11", "Cu 4.11 -1.30 -2.11", "Cu 1.62 -1.39 -2.13", "Cu -0.93 1.38 -2.08", "Cu 1.62 1.39 -2.13", "Cu -0.93 -1.38 -2.08", "Cu -2.19 0.00 -3.81", "Cu 0.32 0.00 -3.82"]}}, "lone_adatom": {"binding_against_the_free_atom_eV": {"r²SCAN+rVV10": 4.1, "RPBE": 3.55, "PBEsol": 4.86}, "in_r²SCAN+rVV10": {"each_atom's_nearest_in_the_slab_ang": ["Cu 2.40, Cu 2.40, Cu 2.40, Cu 2.40"], "heights_over_the_clean_slab's_highest_atom_but_H_ang": [1.56], "largest_move_of_a_slab_atom_but_H_ang": 0.09, "bader_charge_e": -0.3, "atoms'_Hirshfeld_moments_muB": [0.0], "moment_of_the_cell_muB": 0.0, "work_function_eV": 4.45}}, "free_atom's_unpaired_electrons": {"r²SCAN+rVV10": 3.0, "RPBE": 3.0, "PBEsol": 3.0}, "bulk_metal_cohesive_energy_eV": {"r²SCAN+rVV10": 5.79, "RPBE": 4.99, "PBEsol": 6.68}, "clean_slab_in_r²SCAN+rVV10": {"work_function_eV": 4.6}, "other_runs": "Those of the lone adatom, the clean slab and the other references are in this pair's record of two atoms, and each smaller cluster's in its own.", "notes_on_the_results": {"doubts": ["With 4 Rh a learned potential gave a lower structure that came too near its periodic image, such as an endless chain, so a larger cell may hold a lower and longer shape."]}, "run_times": ["search for a cluster's structures on the learned potential PET-MAD-S v1.6.0 (84 atoms): 554 s on 8 vCPUs (AMD EPYC).", "search for a cluster's structures on the learned potential PET-OMat-S v1.0.0 (84 atoms): 363 s on 8 vCPUs (AMD EPYC).", "r²SCAN+rVV10 points of a first look at a cluster (first steps chosen on PET-MAD-S v1.6.0, corrected to them), in the DFT code, 5 runs (84 atoms): 300 to 644 s each on 8 vCPUs (AMD EPYC, Intel Xeon).", "r²SCAN+rVV10 points of a first look at a cluster (first steps chosen on PET-OMat-S v1.0.0, corrected to them), in the DFT code, 2 runs (84 atoms): 294 to 686 s each on 8 vCPUs (AMD EPYC, Intel Xeon).", "r²SCAN+rVV10 points that relax a cluster (first steps chosen on PET-OMat-S v1.0.0, corrected to them), in the DFT code (84 atoms): 809 s on 8 vCPUs (Intel Xeon).", "r²SCAN+rVV10 points that relax a cluster, with the search for lower states (first steps chosen on PET-OMat-S v1.0.0, corrected to them), in the DFT code (84 atoms): 1,422 s on 16 vCPUs (AMD EPYC).", "r²SCAN+rVV10 points that relax a cluster, with the search for lower states (first steps chosen on PET-MAD-S v1.6.0, corrected to them), in the DFT code (84 atoms): 1,001 s on 16 vCPUs (AMD EPYC).", "RPBE points that relax a cluster, with the search for lower states (first steps chosen on PET-OMat-S v1.0.0, corrected to them), in the DFT code (84 atoms): 873 s on 16 vCPUs (Intel Xeon).", "PBEsol points that relax a cluster, with the search for lower states (first steps chosen on PET-OMat-S v1.0.0, corrected to them), in the DFT code (84 atoms): 399 s on 16 vCPUs (AMD EPYC).", "r²SCAN+rVV10 single points of a cluster lifted off its slab, with the search for lower states, in the DFT code, 2 runs (4 atoms): 109 to 359 s each on 8 vCPUs (AMD EPYC).", "RPBE points that relax a cluster, with the search for lower states (first steps chosen on PET-MAD-S v1.6.0, corrected to them), in the DFT code (84 atoms): 917 s on 16 vCPUs (Intel Xeon).", "PBEsol points that relax a cluster, with the search for lower states (first steps chosen on PET-MAD-S v1.6.0, corrected to them), in the DFT code (84 atoms): 241 s on 16 vCPUs (AMD EPYC)."]}